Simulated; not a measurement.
{"formula": "Gd2MnN3", "space_group": "Immm", "property": "effective masses", "method": {"name": "r²SCAN without spin–orbit coupling or phonons, as the bare bands' conductivity masses, averaged over each edge's carriers at 300 K", "program": "The DFT code and BoltzTraP2 26.3.1", "known_error": "We have no test on magnets, whose masses depend strongly on the functional."}, "notes": ["A carrier's mass is the harmonic mean over directions.", "The distance to the next band is the least at one k-point, among the states within 0.1 eV of the edge.", "The masses are averaged over magnetic domains.", "Spin–orbit coupling on its heavy atoms can change the masses markedly.", "The moments are held in their order, which a real crystal may have lost at 300 K. Another order, even of nearly the same energy, can halve or double a heavy mass.", "The remaining notes are on the crystal's structure and ground state.", "r²SCAN can choose the wrong magnetic order, or give one to a crystal that really has none."], "caution": "Some of these results are doubtful; see the notes after them.", "values": {"electron_mass_mₑ": 1.0, "electron_masses_by_direction_mₑ": {"along a": 0.73, "along c": 0.99, "along b": 2.0}, "electron_density_of_states_mass_mₑ": 2.6, "effective_density_of_conduction_states_at_300_K_per_cm3": 1.1e+20, "distance_to_the_next_conduction_band_of_its_spin_eV": 1.1, "hole_mass_mₑ": 1.0, "hole_masses_by_direction_mₑ": {"along b": 0.73, "along a": 0.89, "along c": 2.5}, "hole_density_of_states_mass_mₑ": 1.2, "effective_density_of_valence_states_at_300_K_per_cm3": 3.1e+19, "distance_to_the_next_valence_band_of_its_spin_eV": 0.13}, "structure": {"cell": {"a": 3.384, "b": 3.775, "c": 12.484}, "sites": [["Gd", "4i", 0, 0, 0.349], ["Mn", "2a", 0, 0, 0], ["N", "2d", 0.5, 0, 0.5], ["N", "4i", 0, 0, 0.1611]], "relaxed_in": "r²SCAN", "starting_structure": "a guess, made by putting other elements into another crystal's structure, and relaxing or resizing it with learned potentials"}, "ground_state": {"method": "r²SCAN", "program": "dft", "energy_above_hull_meV_per_atom": 0, "magnetic_order": "antiferromagnetic"}, "notes_on_the_results": {"notes": ["The gap of these bands, 0.21 eV, is well under HSE06's, 1.13, but HSE06 can overstate the gaps of such compounds, so either may be the nearer.", "The real crystal may be a metal, without these band edges.", "The magnetic cell is twice as large as the crystal's primitive cell. That folds the bands, so the next band can be the same one, brought from another wavevector.", "The remaining notes are on the crystal's structure and ground state.", "Calculated moments can open a gap as narrow as this crystal's in one that is really a metal, as r²SCAN's do in TaSe₂, though a real gap may also be wider."]}, "run_times": {"this_property": ["r²SCAN single point with band energies, 6 runs (12 atoms, 270 k-points, spin-polarised): from 14 s (bands at 1 k-point) to 77 s (bands at 256 k-points) on 16 vCPUs, summing to 3.5 min.", "BoltzTraP2, band interpolation and Boltzmann transport (12 atoms, 8 bands, 614 irreducible k-points): 9 s on 4 vCPUs (AMD EPYC).", "Together these used 57 vCPU-minutes."]}}